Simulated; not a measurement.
{"material": "Fm-3m LaSe(100) on P-3m1 Ge₂Sb₂Te₅(0001)", "family": "metals on semiconductors and insulators", "design": {"substrate": "Ge2Sb2Te5", "film": "LaSe", "fit": 1}, "method": "One abrupt interface between two stoichiometric slabs in vacuum, at 0 K, with the film strained to the substrate. Indices are on the axes of each space group's standard setting. Each crystal was relaxed beforehand in r²SCAN+rVV10 in VASP. The learned potential PET-MAD ranked its faces and endings, and with D3 chose the arrangement, and but for magnetic metals and some other magnets set the film's thinning and inner displacements and each slab's far face, which DFT holds as they are. r²SCAN+rVV10 in our DFT code (PAW, 480 eV, dipole correction) relaxed up to 6 Å on each side of the interface, and the same atoms of each slab alone, for up to three pairs of endings. The values are those of the pair with the highest work of separation less the cost of its two cuts, which is the potential's less what the bare slabs gain in DFT. Band edges are those of the unstrained bulk crystals in HSE06, plus any spin–orbit shift from r²SCAN in VASP, lined up by the atoms' potentials in each slab's middle, and followed to the interface along any field there.", "check_against_measurements": {"summary": "The barriers were compared with published measurements on 249 pairs, whatever face was measured and with a pair's two barriers related by its measured gap, and were 0.45 eV off for electrons and 0.53 for holes (root mean square), with the largest misses on wide gaps. Their differences between two substrates under one metal beat predicting none, though for electrons only narrowly without the gaps of over 5 eV, but those between two metals on one substrate didn't: they were 0.44 eV off against 0.38, though 70% of those measured at 0.2 eV or more had the right sign. The works were compared with those of 62 pairs, mostly from liquid drops on ceramics or glass and then raised by 28% (the median by which the solid metals' calculated surface energies exceed their liquids' measured surface tensions), and were 0.76 J/m² too high on average, most of all on nitrides, SiC and diamond, and their differences were worse than predicting none (1.04 against 0.54 J/m²). The dipole is unchecked. Where two metals' barriers were calculated to differ by 0.65 eV or more, the measured difference was typically a third of that, so a ranking of metals is the calculation's, and may not hold in real contacts. The 25 electron barriers that were calculated at 0.6 eV or less, with 1.5 eV or more for holes, were 0.5 eV too low on average. About a fifth of the library was added after this comparison: most of its magnets, ordered alloys and semimetals, every crystal of over 24 atoms, and those with Pr, Nd or a noble gas. Eleven electron barriers with those metals, seven of them Cr's, were then 0.77 eV off, or 0.43 without Cr on BN, which was 2.2 eV too low. Three more were stopped unfinished.", "properties": {"electron barrier": {"bar": "missed, with an error in a change of substrate of 0.63 eV, against a bar of 0.40 and 1.31 for predicting no change", "least_change_taken_as_resolved": "0.65 eV"}, "hole barrier": {"bar": "missed, with an error in a change of substrate of 0.80 eV, against a bar of 0.40 and 1.71 for predicting no change", "least_change_taken_as_resolved": "0.8 eV"}}, "failed": {"a barrier's change between two metals on one substrate": "an error of 0.44 eV, against a bar of 0.40 and 0.38 for predicting no change", "work of separation": "an error in a change of 1.04 J/m², against a bar of 0.45 and 0.54 for predicting no change"}}, "known_limit": "Against measurements of liquid metals on crystals with a gap, this method's works of separation did worse than predicting no change. They are those of ideal, clean faces, and can be many times the measured ones, above all on diamond, SiC and nitrides.", "warnings": ["Spin–orbit coupling may close or invert Ge₂Sb₂Te₅'s gap, which these edges don't allow for, so they may be out by a few tenths of an eV.", "Ge₂Sb₂Te₅ is a small ordered cell, which stands for a crystal whose mixed atoms are usually disordered. Its gap and band edges may differ from a random one's by a few tenths of an eV.", "Nothing tests how far the two crystals would react in time, or whether this interface could be grown. Other faces, endings or oxygen contents can give very different values."], "caution": "Some of these results are doubtful; see the notes after them.", "substrate": {"formula": "Ge2Sb2Te5", "space_group": "P-3m1", "lattice_lengths_A": [4.243, 4.243, 17.33], "face": "(0001)", "cells_in_the_ending": 1, "outer_planes_before_relaxing": "Te, Sb at 1.7 Å", "on_the_relaxed_bare_face": "each element's outermost atom lies at a depth of 0.0 Å for Te, 1.7 Å for Sb and 5.4 Å for Ge", "hse06_gap_eV": 0.33, "r2scan_rvv10_gap_without_spin_orbit_coupling_eV": 0.37, "spin_orbit_coupling_included": true, "bare_ionisation_energy_eV": 4.66, "bare_electron_affinity_eV": 4.33}, "film": {"formula": "LaSe", "space_group": "Fm-3m", "lattice_lengths_A": [6.083, 6.083, 6.083], "face": "(100)", "cells_in_the_ending": 1, "outer_planes_before_relaxing": "LaSe, LaSe at 3.0 Å", "on_the_relaxed_bare_face": "each element's outermost atom lies at a depth of 0.0 Å for Se and 0.3 Å for La", "note": "The lattice lengths are the unstrained crystal's, and the bare levels the strained film's.", "bare_work_function_eV": 2.3}, "fit": "5 cells of LaSe(100) on 6 of Ge₂Sb₂Te₅(0001), with [011] along [11-20], in 93.6 Å² and 148 atoms; the film is strained by +2.5% and −1.4% in the plane and +0.0% along its normal", "values": {"electron_barrier_eV": -0.24, "hole_barrier_eV": 0.57, "work_of_separation_J_per_m2": 0.77, "shortest_distance_across_A": 3.24, "interface_dipole_eV": -1.79}, "standard_errors": {"electron_barrier_eV": 0.24, "hole_barrier_eV": 0.24, "interface_dipole_eV": 0.24}, "definitions": {"electron_barrier_eV": "The substrate's conduction edge less the Fermi level.", "hole_barrier_eV": "The Fermi level less the substrate's valence edge.", "work_of_separation_J_per_m2": "The energy to part the interface into two relaxed slabs, with the film still strained.", "shortest_distance_across_A": "The shortest distance between an atom of the substrate and one of the film.", "interface_dipole_eV": "How far joining raises the film's levels against the substrate's, from where a common vacuum level puts them.", "standard_errors": "Rough allowances for tied endings, a field in a slab, charge in r²SCAN's bands or a semimetal's gap on the k-mesh. They aren't statistical, and leave out the method's own error."}, "search": ["the learned potential PET-MAD, with D3's dispersion, relaxed 32 placings, and has a work of separation of 1.01 J/m² for this one", "Ge₂Sb₂Te₅ ends, before relaxing and in one cell of its face, in Te, Sb at 1.7 Å", "LaSe ends, before relaxing and in one cell of its face, in LaSe, LaSe at 3.0 Å"], "other_endings": [], "bonding": "shortest distance across 3.24 Å (La–Te, the film's atom first); contacts within 1.17 times their covalent radii and 0.7 Å of both atoms' shortest: La–Te 10.7 per nm² at 3.24–3.51 Å", "structure": {"cell_A": [[4.243, 0.0, 0.0], [0.0, 22.049, 0.0], [0.0, 0.0, 57.6]], "symbols": "Te Sb Te Ge Te Ge Te Sb Te Te Sb Te Ge Te Ge Te Sb Te Te Sb Te Ge Te Ge Te Sb Te Te Sb Te Ge Te Ge Te Sb Te Te Sb Te Ge Te Ge Te Sb Te Te Sb Te Ge Te Ge Te Sb Te Te Sb Te Ge Te Ge Te Sb Te Te Sb Te Ge Te Ge Te Sb Te Te Sb Te Ge Te Ge Te Sb Te Te Sb Te Ge Te Ge Te Sb Te Te Sb Te Ge Te Ge Te Sb Te Te Sb Te Ge Te Ge Te Sb Te La Se La Se La Se La Se La Se La Se La Se La Se La Se La Se La Se La Se La Se La Se La Se La Se La Se La Se La Se La Se", "substrate_atoms": 108, "positions_from_the_learned_potential_A": [[2.12, 1.23, 6.79], [0.01, 0.0, 8.5], [0.0, 2.45, 10.51], [2.12, 1.22, 12.17], [0.0, 0.0, 13.89], [4.24, 2.45, 15.61], [2.12, 1.22, 17.27], [0.0, 0.0, 19.3], [4.24, 2.45, 21.0], [2.12, 1.22, 24.11], [0.0, 0.0, 25.82], [4.24, 2.45, 27.84], [2.12, 1.22, 29.5], [0.0, 0.0, 31.22], [4.24, 2.45, 32.94], [2.12, 1.24, 34.86], [4.24, 0.01, 36.74], [4.24, 2.41, 38.61], [0.0, 4.9, 6.79], [2.13, 3.68, 8.5], [2.12, 6.13, 10.51], [4.24, 4.9, 12.17], [2.12, 3.67, 13.89], [2.12, 6.12, 15.61], [4.24, 4.9, 17.27], [2.12, 3.67, 19.3], [2.12, 6.12, 21.0], [4.24, 4.9, 24.11], [2.12, 3.67, 25.82], [2.12, 6.12, 27.84], [4.24, 4.9, 29.5], [2.12, 3.67, 31.22], [2.12, 6.12, 32.94], [4.24, 4.94, 34.91], [2.12, 3.7, 36.67], [2.11, 6.23, 38.44], [2.12, 8.58, 6.79], [0.01, 7.35, 8.5], [0.0, 9.8, 10.51], [2.12, 8.57, 12.17], [0.0, 7.35, 13.89], [4.24, 9.8, 15.61], [2.12, 8.57, 17.27], [0.0, 7.35, 19.3], [4.24, 9.8, 21.0], [2.12, 8.57, 24.11], [0.0, 7.35, 25.82], [4.24, 9.8, 27.84], [2.12, 8.57, 29.5], [0.0, 7.35, 31.22], [4.24, 9.8, 32.94], [2.12, 8.62, 34.74], [4.24, 7.46, 36.7], [4.24, 10.07, 38.46], [0.0, 12.25, 6.79], [2.13, 11.03, 8.5], [2.12, 13.48, 10.51], [0.0, 12.25, 12.17], [2.12, 11.02, 13.89], [2.12, 13.47, 15.61], [0.0, 12.25, 17.27], [2.12, 11.02, 19.3], [2.12, 13.47, 21.0], [0.0, 12.25, 24.11], [2.12, 11.02, 25.82], [2.12, 13.47, 27.84], [0.0, 12.25, 29.5], [2.12, 11.02, 31.22], [2.12, 13.47, 32.94], [4.24, 12.22, 34.63], [2.12, 11.09, 36.49], [2.12, 13.49, 38.45], [2.12, 15.93, 6.79], [0.01, 14.7, 8.5], [0.0, 17.15, 10.51], [2.12, 15.92, 12.17], [4.24, 14.7, 13.89], [4.24, 17.15, 15.61], [2.12, 15.92, 17.27], [4.24, 14.7, 19.3], [4.24, 17.15, 21.0], [2.12, 15.92, 24.11], [4.24, 14.7, 25.82], [4.24, 17.15, 27.84], [2.12, 15.92, 29.5], [4.24, 14.7, 31.22], [4.24, 17.15, 32.94], [2.12, 15.9, 34.74], [4.24, 14.67, 36.62], [4.24, 16.86, 38.53], [0.0, 19.6, 6.79], [2.13, 18.38, 8.5], [2.12, 20.83, 10.51], [4.24, 19.6, 12.17], [2.12, 18.37, 13.89], [2.12, 20.82, 15.61], [4.24, 19.6, 17.27], [2.12, 18.37, 19.3], [2.12, 20.82, 21.0], [4.24, 19.6, 24.11], [2.12, 18.37, 25.82], [2.12, 20.82, 27.84], [4.24, 19.6, 29.5], [2.12, 18.37, 31.22], [2.12, 20.82, 32.94], [4.24, 19.55, 34.89], [2.12, 18.31, 36.64], [2.12, 20.74, 38.46], [0.0, 0.25, 50.52], [2.13, 2.46, 50.81], [2.13, 2.46, 47.66], [0.0, 0.25, 47.63], [0.0, 0.26, 44.67], [2.12, 2.46, 44.48], [2.12, 2.45, 41.17], [0.0, 0.25, 41.68], [0.0, 17.89, 50.52], [2.13, 20.1, 50.81], [2.13, 20.1, 47.66], [0.0, 17.89, 47.63], [0.0, 17.88, 44.68], [2.13, 20.1, 44.61], [2.12, 20.11, 41.57], [0.0, 17.94, 41.72], [0.0, 13.48, 50.52], [2.13, 15.69, 50.81], [2.13, 15.69, 47.66], [0.0, 13.48, 47.63], [0.0, 13.48, 44.6], [2.13, 15.67, 44.46], [2.13, 15.71, 40.97], [0.0, 13.48, 41.6], [0.0, 9.07, 50.52], [2.13, 11.28, 50.81], [2.13, 11.28, 47.66], [0.0, 9.07, 47.63], [0.0, 9.09, 44.67], [2.13, 11.29, 44.47], [2.12, 11.26, 40.9], [0.0, 9.04, 41.7], [0.0, 4.66, 50.52], [2.13, 6.87, 50.81], [2.13, 6.87, 47.66], [0.0, 4.66, 47.63], [0.0, 4.65, 44.67], [2.13, 6.87, 44.6], [2.12, 6.86, 41.56], [0.0, 4.66, 41.66]], "relaxed_positions_A": [[2.12, 1.23, 6.79], [0.01, 0.0, 8.5], [0.0, 2.45, 10.51], [2.12, 1.22, 12.17], [0.0, 0.0, 13.89], [4.24, 2.45, 15.61], [2.12, 1.22, 17.27], [0.0, 0.0, 19.3], [4.24, 2.45, 21.0], [2.12, 1.22, 24.11], [0.0, 0.0, 25.82], [4.24, 2.45, 27.84], [2.12, 1.22, 29.5], [0.0, 0.0, 31.22], [4.24, 2.45, 32.94], [2.12, 1.19, 34.69], [4.24, 0.04, 36.65], [4.24, 2.43, 38.48], [0.0, 4.9, 6.79], [2.13, 3.68, 8.5], [2.12, 6.13, 10.51], [4.24, 4.9, 12.17], [2.12, 3.67, 13.89], [2.12, 6.12, 15.61], [4.24, 4.9, 17.27], [2.12, 3.67, 19.3], [2.12, 6.12, 21.0], [4.24, 4.9, 24.11], [2.12, 3.67, 25.82], [2.12, 6.12, 27.84], [4.24, 4.9, 29.5], [2.12, 3.67, 31.22], [2.12, 6.12, 32.94], [4.24, 4.9, 34.7], [2.12, 3.74, 36.51], [2.12, 6.24, 38.26], [2.12, 8.58, 6.79], [0.01, 7.35, 8.5], [0.0, 9.8, 10.51], [2.12, 8.57, 12.17], [0.0, 7.35, 13.89], [4.24, 9.8, 15.61], [2.12, 8.57, 17.27], [0.0, 7.35, 19.3], [4.24, 9.8, 21.0], [2.12, 8.57, 24.11], [0.0, 7.35, 25.82], [4.24, 9.8, 27.84], [2.12, 8.57, 29.5], [0.0, 7.35, 31.22], [4.24, 9.8, 32.94], [2.12, 8.5, 34.57], [4.24, 7.57, 36.63], [4.24, 10.27, 38.63], [0.0, 12.25, 6.79], [2.13, 11.03, 8.5], [2.12, 13.48, 10.51], [0.0, 12.25, 12.17], [2.12, 11.02, 13.89], [2.12, 13.47, 15.61], [0.0, 12.25, 17.27], [2.12, 11.02, 19.3], [2.12, 13.47, 21.0], [0.0, 12.25, 24.11], [2.12, 11.02, 25.82], [2.12, 13.47, 27.84], [0.0, 12.25, 29.5], [2.12, 11.02, 31.22], [2.12, 13.47, 32.94], [4.24, 12.19, 34.63], [2.12, 11.04, 36.55], [2.12, 13.49, 38.36], [2.12, 15.93, 6.79], [0.01, 14.7, 8.5], [0.0, 17.15, 10.51], [2.12, 15.92, 12.17], [4.24, 14.7, 13.89], [4.24, 17.15, 15.61], [2.12, 15.92, 17.27], [4.24, 14.7, 19.3], [4.24, 17.15, 21.0], [2.12, 15.92, 24.11], [4.24, 14.7, 25.82], [4.24, 17.15, 27.84], [2.12, 15.92, 29.5], [4.24, 14.7, 31.22], [4.24, 17.15, 32.94], [2.12, 15.92, 34.63], [4.24, 14.71, 36.64], [4.24, 16.85, 38.56], [0.0, 19.6, 6.79], [2.13, 18.38, 8.5], [2.12, 20.83, 10.51], [4.24, 19.6, 12.17], [2.12, 18.37, 13.89], [2.12, 20.82, 15.61], [4.24, 19.6, 17.27], [2.12, 18.37, 19.3], [2.12, 20.82, 21.0], [4.24, 19.6, 24.11], [2.12, 18.37, 25.82], [2.12, 20.82, 27.84], [4.24, 19.6, 29.5], [2.12, 18.37, 31.22], [2.12, 20.82, 32.94], [4.24, 19.58, 34.7], [2.12, 18.34, 36.52], [2.12, 20.75, 38.33], [0.0, 0.29, 50.44], [2.13, 2.5, 50.73], [2.12, 2.5, 47.58], [0.0, 0.29, 47.54], [0.0, 0.3, 44.6], [2.12, 2.49, 44.36], [2.12, 2.48, 41.17], [0.0, 0.29, 41.58], [0.0, 17.93, 50.44], [2.13, 20.14, 50.73], [2.12, 20.13, 47.58], [0.0, 17.93, 47.54], [0.0, 17.91, 44.62], [2.12, 20.13, 44.51], [2.12, 20.18, 41.51], [0.0, 18.0, 41.66], [0.0, 13.52, 50.44], [2.13, 15.73, 50.73], [2.12, 15.72, 47.58], [0.0, 13.52, 47.54], [0.0, 13.52, 44.56], [2.12, 15.72, 44.35], [2.12, 15.78, 41.02], [0.0, 13.56, 41.55], [0.0, 9.11, 50.44], [2.13, 11.32, 50.73], [2.12, 11.32, 47.58], [0.0, 9.11, 47.54], [0.0, 9.13, 44.62], [2.12, 11.33, 44.34], [2.12, 11.32, 41.03], [0.0, 9.04, 41.68], [0.0, 4.7, 50.44], [2.13, 6.91, 50.73], [2.12, 6.91, 47.58], [0.0, 4.7, 47.54], [0.0, 4.68, 44.59], [2.12, 6.9, 44.49], [2.12, 6.87, 41.47], [0.0, 4.7, 41.55]], "largest_force_eV_per_A": 0.078}, "notes_on_the_results": {"warnings": ["The Fermi level has reached r²SCAN's own conduction band, whose carriers hold it back, so the barriers are less sure. The edges are read just behind the relaxed atoms.", "A negative barrier's size isn't reliable, since the edges were corrected after the charge had settled, and the k-mesh misses the band's extremum. It means that there is little or no barrier, and that the other is about the gap."]}, "run_times": ["structure search with the learned potential PET-MAD and D3 (148 atoms): 156 s on 16 vCPUs (AMD EPYC).", "r²SCAN+rVV10 potentials and edges of a bulk crystal in our DFT code (9 atoms): 9 s on 16 vCPUs (AMD EPYC).", "HSE06 band edges of a bulk crystal in our DFT code (9 atoms): 17 s on 16 vCPUs (AMD EPYC).", "r²SCAN+rVV10 relaxation of a slab in our DFT code, 4 runs (40 to 148 atoms): 47 to 4,334 s each on 16 vCPUs (AMD EPYC, Intel Xeon).", "r²SCAN+rVV10 single point of a slab in our DFT code (148 atoms): 372 s on 60 vCPUs (Intel Xeon).", "r²SCAN+rVV10 single point of a slab in our DFT code, 2 runs (40 to 108 atoms): 155 to 569 s each on 16 vCPUs (Intel Xeon)."]}